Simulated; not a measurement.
{"formula": "K2EuI4", "space_group": "Pbam", "property": "Bader charges", "method": {"name": "r²SCAN+rVV10, with Bader's analysis of the density", "program": "our DFT code", "known_error": "In our tests on over 100 crystals, our DFT code's and VASP's mean charges of an element differed by 0.01 e in the median, and by about 0.3 e at most, in perchlorates, where our DFT code's match a calculation with all the electrons."}, "notes": ["A Bader charge is not an oxidation state: in a salt it's usually smaller, and in an alloy it also counts how the atoms share the space.", "Our own script averages the atoms' charges, and gives any maximum of the density on a bond between two like atoms of a non-metal or metalloid to those atoms.", "The values leave out spin–orbit coupling.", "The remaining notes are on the crystal's structure and ground state.", "r²SCAN can make the volume of a compound of divalent Eu 5% too small.", "r²SCAN puts europium's filled 4f states too high, so the real gap may be much wider than r²SCAN's.", "With spin–orbit coupling a gap in r²SCAN+rVV10 is usually too narrow, so it needn't be nearer the real one than the gap without.", "r²SCAN+rVV10 can choose the wrong magnetic order, or give one to a crystal that really has none."], "caution": "The crystal's structure or ground state is in some doubt; see the notes after the results.", "structure": {"cell": {"a": 8.736, "b": 14.356, "c": 4.85}, "sites": [["K", "4g", 0.0912, 0.3187, 0], ["Eu", "2b", 0, 0, 0.5], ["I", "4g", 0.24, 0.0484, 0], ["I", "4h", 0.1282, 0.7911, 0.5]], "relaxed_in": "r²SCAN+rVV10", "starting_structure": "a guess, made by putting other elements into another crystal's structure, and relaxing or resizing it with learned potentials"}, "values": {"mean_charges_e": {"K": 0.84, "Eu": 1.48, "I": -0.79}, "mean_basin_volumes_Å3": {"K": 22.7, "Eu": 22.6, "I": 55.9}}, "ground_state": {"method": "r²SCAN+rVV10", "program": "our DFT code", "energy_above_hull_meV_per_atom": 3, "magnetic_order": "ferromagnetic", "kind_of_order_is_decided_in_this_method": false}, "notes_on_the_results": {"notes": ["The basins leave out 4% of the cell, where the density is under 0.001 electrons per bohr³.", "The remaining notes are on the crystal's structure and ground state.", "The magnetic order is undecided, since the lowest states are too close to rank with confidence.", "The gap depends on the order: in r²SCAN+rVV10 and on the same k-points, another state, with opposed spins and no net moment, has a gap that is 0.07 eV wider."]}, "run_times": {"this_property": ["Our DFT code, r²SCAN+rVV10 single point with Bader charges (14 atoms, 80 k-points, spin-polarised): 54 s on 16 vCPUs (Intel Xeon)."]}}